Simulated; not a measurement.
{"series": "Adsorption of HF on the H-ended close-packed faces of group IV", "what_changes": "the crystal", "about": "These values are gathered from the members' own records, and the series may have further members that aren't given here. A pair of members is compared in the methods that have both. The methods disagree on it if two put it in opposite orders, each by more than any stated margin, and it's otherwise too close to tell if one is within that margin. Signs are counted likewise. A percentage is null where the mean size is within the margin. Agreement between methods doesn't show that they're right.", "quantities": [{"quantity": "adsorption energy, in eV", "methods_and_checks": ["Plane-wave PAW DFT, with one adsorbate in a periodic slab's cell. A learned potential proposed the poses, r²SCAN+rVV10 relaxed the best, and the other functionals took its lowest structure, which they relaxed again on metals and left as it was elsewhere, so another form may be lower in them. Each value is for the lowest structure found in which the adsorbate stays whole, counted from the clean slab and the free adsorbate, and is negative for binding. A member that reacted in every start, or in effect in its lowest structure, is missing. Reactions weren't searched for and no barrier was calculated, so a member with no remark on a lower product may be only metastable too. Members can also differ in their cell, as each one's coverage shows, and unlike surfaces in their slab's thickness and in how fully they're ended."], "members": [{"member": "diamond(111), with one H on each top C atom", "note": "1.1 per nm²; no bond to the surface; its class is unchecked against measurements", "r²SCAN+rVV10": -0.13, "rev-vdW-DF2": -0.1, "RPBE-D3": -0.13, "HSE06-D3": -0.11, "ωB97M-V": -0.11}, {"member": "4H-SiC(000-1), with one H on each top C atom", "note": "1.0 per nm²; no bond to the surface; its class is unchecked against measurements", "r²SCAN+rVV10": -0.2, "rev-vdW-DF2": -0.15, "RPBE-D3": -0.19, "HSE06-D3": -0.18, "ωB97M-V": -0.17}, {"member": "4H-SiC(0001), with one H on each top Si atom", "note": "1.0 per nm²; no bond to the surface; its class is unchecked against measurements", "r²SCAN+rVV10": -0.11, "rev-vdW-DF2": -0.1, "RPBE-D3": -0.11, "HSE06-D3": -0.12, "ωB97M-V": -0.09}, {"member": "Si(111), with one H on each top Si atom", "note": "0.9 per nm²; no bond to the surface; its class is unchecked against measurements", "r²SCAN+rVV10": -0.14, "rev-vdW-DF2": -0.13, "RPBE-D3": -0.11, "HSE06-D3": -0.13, "ωB97M-V": -0.11}, {"member": "Ge(111), with one H on each top Ge atom", "note": "0.8 per nm²; no bond to the surface; its class is unchecked against measurements", "r²SCAN+rVV10": -0.16, "rev-vdW-DF2": -0.14, "RPBE-D3": -0.12, "HSE06-D3": -0.14, "ωB97M-V": -0.13}], "agreement": {"margin": 0.05, "all methods": {"on_each_member's_sign": {"agree": 5, "disagree": 0}, "on_each_pair's_order": {"agree": 0, "disagree": 0, "too_close_to_tell": 10}}, "rev-vdW-DF2 against r²SCAN+rVV10": {"on_each_member's_sign": {"agree": 5, "disagree": 0}, "on_each_pair's_order": {"agree": 0, "disagree": 0, "too_close_to_tell": 10}, "mean_difference": 0.024, "mean_absolute_difference_as_percent_of_the_mean_size": 16.2, "mean_absolute_difference_in_changes_between_members_as_percent_of_their_mean_size": null}, "RPBE-D3 against r²SCAN+rVV10": {"on_each_member's_sign": {"agree": 5, "disagree": 0}, "on_each_pair's_order": {"agree": 3, "disagree": 0, "too_close_to_tell": 7}, "mean_difference": 0.016, "mean_absolute_difference_as_percent_of_the_mean_size": 10.8, "mean_absolute_difference_in_changes_between_members_as_percent_of_their_mean_size": null}, "HSE06-D3 against r²SCAN+rVV10": {"on_each_member's_sign": {"agree": 5, "disagree": 0}, "on_each_pair's_order": {"agree": 2, "disagree": 0, "too_close_to_tell": 8}, "mean_difference": 0.012, "mean_absolute_difference_as_percent_of_the_mean_size": 10.8, "mean_absolute_difference_in_changes_between_members_as_percent_of_their_mean_size": null}, "ωB97M-V against r²SCAN+rVV10": {"on_each_member's_sign": {"agree": 5, "disagree": 0}, "on_each_pair's_order": {"agree": 3, "disagree": 0, "too_close_to_tell": 7}, "mean_difference": 0.026, "mean_absolute_difference_as_percent_of_the_mean_size": 17.6, "mean_absolute_difference_in_changes_between_members_as_percent_of_their_mean_size": null}}}]}